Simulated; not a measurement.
{"formula": "ZnCm2TiO6", "space_group": "P2_1/c", "property": "effective masses", "method": {"name": "r²SCAN without spin–orbit coupling or phonons, as the bare bands' conductivity masses, averaged over each edge's carriers at 300 K", "program": "The DFT code and BoltzTraP2 26.3.1"}, "notes": ["A carrier's mass is the harmonic mean over directions.", "The distance to the next band is the least at one k-point, among the states within 0.1 eV of the edge.", "The moments are held in their order, which a real crystal may have lost at 300 K. Another order, even of nearly the same energy, can halve or double a heavy mass.", "In reality an actinide's 5f bands are much changed by spin–orbit coupling and by correlation, which are left out, so the figures for any edge that is made of them are only a rough guide.", "Coordinates of k are in the reciprocal axes of the conventional cell.", "The remaining notes are on the crystal's structure and ground state.", "Nearly all the compounds of Cm from which the hull is built are copies of like elements' compounds, so a missing competing phase is likelier than usual.", "In a wide-gap oxide of Ti, V, Nb, Ta, Mo or W, the gap in r²SCAN is typically 0 to 15% below the measured edge of absorption, by our tests.", "With spin–orbit coupling a gap in r²SCAN is usually too narrow, so it needn't be nearer the real one than the gap without.", "r²SCAN can choose the wrong magnetic order, or give one to a crystal that really has none."], "caution": "Some of these results are doubtful; see the notes after them.", "values": {"electron_mass_mₑ": 4.8, "electron_masses_by_direction_mₑ": {"along b": 2.3, "at 4° from c": 6.0, "at 4° from the normal to the bc plane": 41}, "electron_density_of_states_mass_mₑ": 6.4, "effective_density_of_conduction_states_at_300_K_per_cm3": 4e+20, "conduction_bottom_at": "zone-boundary point k = (0.5, 0, 0)", "distance_to_the_next_conduction_band_of_its_spin_eV": 0.0, "hole_mass_mₑ": 10, "hole_masses_by_direction_mₑ": {"at 7° from the normal to the ab plane": 6.4, "along b": 14, "at 7° from a": 15}, "hole_density_of_states_mass_mₑ": 18, "effective_density_of_valence_states_at_300_K_per_cm3": 2e+21, "valence_top_at": "near k = (0.08, 0.5, 0.23)", "distance_to_the_next_valence_band_of_its_spin_eV": 0.0}, "structure": {"cell": {"a": 5.428, "b": 5.677, "c": 9.451, "beta": 124.75}, "sites": [["Zn", "2a", 0, 0, 0], ["Cm", "4e", 0.2337, 0.0605, 0.749], ["Ti", "2d", 0.5, 0, 0.5], ["O", "4e", 0.1592, 0.1907, 0.4506], ["O", "4e", 0.2571, 0.711, 0.446], ["O", "4e", 0.3574, 0.0316, 0.2579]], "relaxed_in": "r²SCAN", "starting_structure": "a guess, made by putting other elements into another crystal's structure, with its cell estimated from like compounds, by learned potentials and a fit to DFT's volumes"}, "ground_state": {"method": "r²SCAN", "program": "dft", "energy_above_hull_meV_per_atom": 7, "magnetic_order": "antiferromagnetic"}, "notes_on_the_results": {"notes": ["The valence band comes within 0.02 eV of its top at the zone-boundary point k = (0.5, 0, 0) too."], "on_the_method": {"known_error": "We have no test on magnets or on bands as narrow as its electrons' and holes', whose masses depend strongly on the functional, and whose real carriers often hop as small polarons."}}, "run_times": {"this_property": ["r²SCAN single point with band energies, 6 runs (20 atoms, 168 k-points, spin-polarised): from 72 s (bands at 1 k-point) to 7.3 min (bands at 284 k-points) on 16 vCPUs (Intel Xeon), summing to 20 min.", "BoltzTraP2, band interpolation and Boltzmann transport (20 atoms, 32 bands, 467 irreducible k-points): 13 s on 4 vCPUs (AMD EPYC).", "Together these used 5.4 vCPU-hours."]}}